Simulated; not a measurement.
{"property": "local vibrational modes of a defect", "host": "Hf₀.₅Zr₀.₅O₂ in hafnia's polar orthorhombic form, with Hf and Zr in alternate (001) planes", "formula": "HfZrO4", "defect": "C on a site of O paired with Mg on a site of Hf", "symbol": "C_O–Mg_Hf", "charge": "-2", "space_group_of_the_host": "Pc", "series": ["Local modes of C on a site of O paired with another defect, in Hf₀.₅Zr₀.₅O₂ in hafnia's polar orthorhombic form, with Hf and Zr in alternate (001) planes", "Local modes of C_O–Mg_Hf in Hf₀.₅Zr₀.₅O₂ in hafnia's polar orthorhombic form, with Hf and Zr in alternate (001) planes, by charge", "Local modes of C_O–Mg_Hf(-2) across hosts"], "method": "Every value is calculated by DFT, and not measured, in the plane-wave PAW program VASP 6.6.1, and is in the meta-GGA r²SCAN unless it's under another method's name. The cell has 96 sites, on the lattice of r²SCAN in our DFT code, with one mean-value k-point, a cutoff of 500 eV and the PAW files C_GW_new, Hf_sv_GW, Mg, O_GW_new and Zr_sv_GW. Its charge has a uniform background, and its forces no correction for that. Each run began with a rough one in PBEsol, from neutral atoms, whose mismatch in charge can set off a BRMIX warning there. The form and spin that it starts from were the lowest at this charge in HSE06, in a search of many sites, shapes and spins in our DFT code, on an earlier build, in which this charge is stable for some Fermi levels. That leaves out states whose carrier spreads into the host's bands. Such a search misses a lower form in about 4% of cases. r²SCAN relaxed that start, and moved the light atom (C#1) by ±0.02 Å along three axes. The other force constants began as the perfect supercell's in r²SCAN, with guessed springs for new bonds. Those that a local mode needs were then calculated, by further moves along it, until at least 95% of it lay along calculated moves. That analysis is by our own code. To compare methods, the screened hybrid HSE06 and the GGAs PBEsol and RPBE were each set to relax the defect in that cell, and to move it there along the highest of those modes, up to three (only the highest of a degenerate set), allowing for a small change in their shape. All keep that one lattice. Each method's own would change its values. There is no dispersion term, spin–orbit coupling, temperature or zero-point expansion of the lattice.", "lab_check": "For modes of heavier atoms, r²SCAN passed a check against 45 measured lines in semiconductors, with none in an oxide. It found no mode for one. Its harmonic values of the rest were 2.0% off on average and 9% at worst, and its changes between defects in one host were 8% off, with the right sign in 269 of the 270 that were over 3%. HSE06 was about 2% off, and PBEsol and RPBE 3 to 4% too low. Over both H and heavier atoms, 45 isotope shifts were 4.6% off. Most of the measured lines were read in abstracts, reviews and tables, and no mode in a gap of the host's bands was among them.", "known_error": "In 95 defects in oxides, nitrides and other crystals with wide gaps, a cell of about twice this size changed local modes by 0.5% on average and 2.6% at most, but for one that relaxed otherwise. A 2×2×2 k-mesh changed those of about 120 defects by 0.2% on average and 3% at most. Harder PAW files at 950 eV changed 115 defects' modes by 0.5% on average and 7% at most. Moving every atom changed three defects' by at most 0.2%. A mode near a band's edge can count as local in one cell and not in another, and one can be missed if it's weakly localised, above all in a gap, or if it lies mostly on a displaced neighbour. Under 1,000 cm⁻¹ HSE06's values, which come from its forces, are now and then rough. ", "definitions": "A local mode here lies outside the perfect crystal's phonon bands (over 1% above their top, or in a gap and 2.5% clear of them), and has at least 30% of its kinetic energy on the light atoms and their neighbours. The defect's other atoms may have modes of their own, which are given apart, and only where they were calculated and lie over 2% above the bands. The point group is that of the atoms within about 3 Å of the defect, to 0.05 Å. Modes that it makes degenerate are given as one, at their mean, since the cell's shape and its k-points can split them, and can lower the point group too. Wavenumbers are harmonic unless they're called anharmonic, and are for each element's commonest isotope. Whether a mode shows in infrared absorption or Raman scattering isn't calculated. A light atom's force constants and own wavenumbers are with every other atom held, along its three principal axes, and aren't lines of a spectrum. Its quartiles are those of the wavenumbers among which its kinetic energy along that axis is shared once all atoms move. Inside the host's bands these are rough, since they rest mostly on the perfect crystal's force constants, and are no sharp lines. A small v is a vacancy.", "notes": ["In the search this charge was stable over less than 0.15 eV of Fermi levels in HSE06 and not stable in r²SCAN, so it may not occur in equilibrium."], "structure_in_r²SCAN": {"shape": "One C lies 0.68 Å from a 3-fold site of O, with 1 O at 1.52 Å, 2 Zr at 2.13 to 2.48 Å, 1 Hf at 2.19 Å and 1 Mg at 2.21 Å. One Mg lies on a 7-fold site of Hf, with 6 O at 1.99 to 2.34 Å and 1 C at 2.21 Å. Those two atoms are 2.21 Å apart.", "point_group": "C1", "atoms_Å": {"C#1": "0.000 0.000 0.000", "O#2": "-1.483 0.252 0.204", "Zr#3": "0.931 -1.200 -1.489", "Hf#4": "1.431 1.402 0.875", "Mg#5": "-1.159 -1.567 1.046", "Zr#6": "-1.347 1.313 -1.615"}, "largest_force_left_eV/Å": 0.008}, "electrons_in_r²SCAN": {"net_spin_μB": 0, "least_gap_within_one_spin_at_the_k_point_eV": 2.4, "energies_of_other_net_spins_above_it_unrelaxed_eV": {"2 μB": 2.12}}, "top_of_the_host's_phonon_bands_in_r²SCAN": "784 cm⁻¹, from the force constants of a perfect cell of 144 sites. Those lack the long-range field of the longest longitudinal optical waves, which may lie higher, or in a gap. Without that field a gap among the optical bands can also close, and a mode in it then isn't listed.", "local_modes": [{"r²SCAN_wavenumber_cm⁻¹": 834, "degeneracy": 1, "lies": "6% above the host's phonon bands", "motion": "It mainly stretches O#2–C#1.", "shares_of_its_kinetic_energy": {"C#1": 0.68, "O#2": 0.24}, "moves_for_a_longest_of_1": {"C#1": "0.97 -0.08 -0.25", "O#2": "-0.50 0.08 0.12", "Mg#5": "0.00 -0.07 0.03"}, "changes_of_bonds_with_those_moves": {"C#1–O#2": 1.51, "C#1–Zr#3": -0.69, "C#1–Hf#4": -0.49, "C#1–Mg#5": 0.63, "C#1–Zr#6": 0.42}, "isotopes_in_r²SCAN": [{"change": "¹³C in place of ¹²C at C#1", "wavenumber_cm⁻¹": 813, "shift_cm⁻¹": -21.7}, {"change": "¹⁸O in place of ¹⁶O at O#2", "wavenumber_cm⁻¹": 823, "shift_cm⁻¹": -11.1}], "by_method_cm⁻¹": {"r²SCAN": 834, "HSE06": 900, "PBEsol": 868, "RPBE": 827}, "methods'_range_as_%_of_their_mean": 8.5}], "light_atoms_in_r²SCAN": [{"atom": "C#1", "neighbours_Å": {"O#2": 1.518, "Zr#3": 2.127, "Hf#4": 2.186, "Mg#5": 2.212, "Zr#6": 2.479}, "principal_axes": [{"axis": "-0.96 0.07 0.29", "force_constant_eV/Å²": 23.5, "own_wavenumber_cm⁻¹": 729, "quartiles_cm⁻¹": [500, 830, 830]}, {"axis": "0.19 0.88 0.43", "force_constant_eV/Å²": 17.7, "own_wavenumber_cm⁻¹": 633, "quartiles_cm⁻¹": [570, 670, 720]}, {"axis": "-0.22 0.46 -0.86", "force_constant_eV/Å²": 11.2, "own_wavenumber_cm⁻¹": 504, "quartiles_cm⁻¹": [410, 520, 550]}]}], "bonds_by_method_Å": {"C#1–O#2": {"r²SCAN": 1.518, "HSE06": 1.494, "PBEsol": 1.492, "RPBE": 1.522}}, "host_crystal": {"primitive_cell_Å": ["0.0000 5.0511 0.0000", "-0.0077 0.0000 5.0781", "5.2654 0.0000 -0.0080"], "supercell_matrices": {"96 sites": [[0, 0, 2], [1, 2, 0], [-2, 0, 1]]}}, "run_times": ["r²SCAN relaxation, force constants and local modes, in VASP, in the small cell (96 atoms): 2,883 s on 16 vCPUs (Intel Xeon).", "HSE06 relaxation and displacements, in VASP, in the small cell (96 atoms): 7,809 s on 32 vCPUs (AMD EPYC).", "PBEsol relaxation and displacements, in VASP, in the small cell (96 atoms): 1,199 s on 16 vCPUs (AMD EPYC).", "RPBE relaxation and displacements, in VASP, in the small cell (96 atoms): 798 s on 16 vCPUs (AMD EPYC).", "r²SCAN single point at another spin, in VASP, in the small cell (96 atoms): 267 s on 16 vCPUs (AMD EPYC)."]}